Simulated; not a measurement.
{"series": "Ordered monolayers: R = 1H,1H,2H,2H-perfluorodecyl; α-cristobalite SiO₂(101) with 4.9 single silanols per nm²; 2.45 molecules per nm²", "what_changes": "the head", "about": "These values are gathered from the members' own records, and the series may have further members that aren't given here. A pair of members is compared in the methods that have both. The methods disagree on it if two put it in opposite orders, each by more than any stated margin, and it's otherwise too close to tell if one is within that margin. Signs are counted likewise. A percentage is null where the mean size is within the margin. Agreement between methods doesn't show that they're right.", "quantities": [{"quantity": "the energy of the equation, per molecule, in eV", "methods_and_checks": ["Plane-wave PAW DFT in VASP 6.6.1, at 0 K with no vibrations. rev-vdW-DF2 relaxed the structures, and r²SCAN+rVV10, optB88-vdW and BEEF-vdW are single points on those. These calculations missed our marks against measured monolayers, as their changes of work function are off by 69 to 87%, mostly too negative, and their energies are unchecked. A second, harder search of 55 random layers found a packing over 0.1 eV lower for 3 of them, by up to 0.3 eV (16%). It moved their changes of work function, which depend strongly on the packing, by about 0.14 eV (12%) on average, and by up to 1.6 eV."], "members": [{"member": "O–H* + R–Si(OH)₃ → O–Si(OH)₂R* + H₂O", "rev-vdW-DF2": -1.31, "r²SCAN+rVV10": -1.5, "optB88-vdW": -1.87, "BEEF-vdW": -1.41}, {"member": "O–H* + R–SiMe₂(NMe₂) → O–SiMe₂R* + HNMe₂", "rev-vdW-DF2": -1.38, "r²SCAN+rVV10": -1.6, "optB88-vdW": -1.95, "BEEF-vdW": -1.63}], "agreement": {"margin": 0.1, "all methods": {"on_each_member's_sign": {"agree": 2, "disagree": 0}, "on_each_pair's_order": {"agree": 0, "disagree": 0, "too_close_to_tell": 1}}, "r²SCAN+rVV10 against rev-vdW-DF2": {"on_each_member's_sign": {"agree": 2, "disagree": 0}, "on_each_pair's_order": {"agree": 0, "disagree": 0, "too_close_to_tell": 1}, "mean_difference": -0.205, "mean_absolute_difference_as_percent_of_the_mean_size": 15.2, "mean_absolute_difference_in_changes_between_members_as_percent_of_their_mean_size": null}, "optB88-vdW against rev-vdW-DF2": {"on_each_member's_sign": {"agree": 2, "disagree": 0}, "on_each_pair's_order": {"agree": 0, "disagree": 0, "too_close_to_tell": 1}, "mean_difference": -0.565, "mean_absolute_difference_as_percent_of_the_mean_size": 42.0, "mean_absolute_difference_in_changes_between_members_as_percent_of_their_mean_size": null}, "BEEF-vdW against rev-vdW-DF2": {"on_each_member's_sign": {"agree": 2, "disagree": 0}, "on_each_pair's_order": {"agree": 0, "disagree": 0, "too_close_to_tell": 1}, "mean_difference": -0.175, "mean_absolute_difference_as_percent_of_the_mean_size": 13.0, "mean_absolute_difference_in_changes_between_members_as_percent_of_their_mean_size": null}}}, {"quantity": "the change of work function, in eV", "methods_and_checks": ["Plane-wave PAW DFT in VASP 6.6.1, at 0 K with no vibrations. rev-vdW-DF2 relaxed the structures, and r²SCAN+rVV10, optB88-vdW and BEEF-vdW are single points on those. These calculations missed our marks against measured monolayers, as their changes of work function are off by 69 to 87%, mostly too negative, and their energies are unchecked. A second, harder search of 55 random layers found a packing over 0.1 eV lower for 3 of them, by up to 0.3 eV (16%). It moved their changes of work function, which depend strongly on the packing, by about 0.14 eV (12%) on average, and by up to 1.6 eV."], "members": [{"member": "O–H* + R–Si(OH)₃ → O–Si(OH)₂R* + H₂O", "rev-vdW-DF2": 0.88, "r²SCAN+rVV10": 0.9, "optB88-vdW": 0.88, "BEEF-vdW": 0.88}, {"member": "O–H* + R–SiMe₂(NMe₂) → O–SiMe₂R* + HNMe₂", "rev-vdW-DF2": -0.08, "r²SCAN+rVV10": -0.06, "optB88-vdW": -0.08, "BEEF-vdW": -0.07}], "agreement": {"margin": 0.3, "all methods": {"on_each_member's_sign": {"agree": 1, "disagree": 0, "too_close_to_tell": 1}, "on_each_pair's_order": {"agree": 1, "disagree": 0}}, "r²SCAN+rVV10 against rev-vdW-DF2": {"on_each_member's_sign": {"agree": 1, "disagree": 0, "too_close_to_tell": 1}, "on_each_pair's_order": {"agree": 1, "disagree": 0}, "mean_difference": 0.02, "mean_absolute_difference_as_percent_of_the_mean_size": 4.2, "mean_absolute_difference_in_changes_between_members_as_percent_of_their_mean_size": 0.0}, "optB88-vdW against rev-vdW-DF2": {"on_each_member's_sign": {"agree": 1, "disagree": 0, "too_close_to_tell": 1}, "on_each_pair's_order": {"agree": 1, "disagree": 0}, "mean_difference": 0.0, "mean_absolute_difference_as_percent_of_the_mean_size": 0.0, "mean_absolute_difference_in_changes_between_members_as_percent_of_their_mean_size": 0.0}, "BEEF-vdW against rev-vdW-DF2": {"on_each_member's_sign": {"agree": 1, "disagree": 0, "too_close_to_tell": 1}, "on_each_pair's_order": {"agree": 1, "disagree": 0}, "mean_difference": 0.005, "mean_absolute_difference_as_percent_of_the_mean_size": 1.0, "mean_absolute_difference_in_changes_between_members_as_percent_of_their_mean_size": 1.0}}}]}